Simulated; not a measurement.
{"material": "LaCu5", "structure_type": "space group P6/mmm", "space_group": "P6/mmm (191)", "method": "Plane-wave PAW DFT, on a perfect, fully ordered crystal. r²SCAN, PBEsol and RPBE each relaxed it at 0 K within its space group, and searched its primitive cell for a lower electronic or magnetic state. Each keeps its own lattice. The main method is r²SCAN, whose lattice and moments any further method takes, with no such search. Spin–orbit coupling is left out unless it's named. The values are thermal means at 295 K over the interpolated bands' Fermi surface, of both spins. ρλ is the resistivity times the mean free path if every state has the same path, and at equal specularity and reflection a lower one usually means that walls and grain boundaries cost less. Its mean is that of the mean conductivity. The ballistic conductance is per area of the named plane. Sheets are counted in the double-zone scheme where the space group sticks bands together. A separate HSE06 run did search for a lower state, and the doubts give its result. These values have no lab check of their own.", "conventional_cell_by_method": {"r²SCAN": {"a_A": 5.154, "c_A": 4.0525}, "PBEsol": {"a_A": 5.1026, "c_A": 4.0333}, "RPBE": {"a_A": 5.2605, "c_A": 4.1639}}, "primitive_cell_in_r²SCAN": {"vectors_A": [[5.154, 0.0, 0.0], [-2.577, 4.4635, 0.0], [0.0, 0.0, 4.0525]], "fractional_sites": [["La", 0.0, 0.0, 0.0], ["Cu", 0.3333, 0.6667, 0.0], ["Cu", 0.6667, 0.3333, 0.0], ["Cu", 0.5, 0.0, 0.5], ["Cu", 0.0, 0.5, 0.5], ["Cu", 0.5, 0.5, 0.5]]}, "doubts": ["Some of these results are doubtful; see the notes after them."], "by_method": {"r²SCAN": {"rho_lambda_1e-16_ohm_m2": {"along a": 13.6, "along c": 6.64, "mean": 10.1}, "ballistic_conductance_1e15_S_m2": {"(0001)": 0.914, "(10-10)": 0.587, "(11-20)": 0.6, "(10-11)": 0.842, "mean over all planes": 0.744}, "area_of_both_spins_per_A2": 30.3, "mean_speed_1e5_m_s": 5.45, "states_per_eV_and_atom": 0.631}, "PBEsol": {"rho_lambda_1e-16_ohm_m2": {"along a": 13.7, "along c": 6.73, "mean": 10.2}, "ballistic_conductance_1e15_S_m2": {"(0001)": 0.909, "(10-10)": 0.583, "(11-20)": 0.592, "(10-11)": 0.831, "mean over all planes": 0.735}, "area_of_both_spins_per_A2": 30.0, "mean_speed_1e5_m_s": 5.16, "states_per_eV_and_atom": 0.628}, "RPBE": {"rho_lambda_1e-16_ohm_m2": {"along a": 14.5, "along c": 6.71, "mean": 10.5}, "ballistic_conductance_1e15_S_m2": {"(0001)": 0.897, "(10-10)": 0.558, "(11-20)": 0.572, "(10-11)": 0.817, "mean over all planes": 0.717}, "area_of_both_spins_per_A2": 29.2, "mean_speed_1e5_m_s": 5.1, "states_per_eV_and_atom": 0.694}, "r²SCAN with spin–orbit coupling": {"rho_lambda_1e-16_ohm_m2": {"along a": 14.0, "along c": 6.79, "mean": 10.4}, "ballistic_conductance_1e15_S_m2": {"(0001)": 0.894, "(10-10)": 0.571, "(11-20)": 0.584, "(10-11)": 0.82, "mean over all planes": 0.724}, "area_of_both_spins_per_A2": 29.5, "mean_speed_1e5_m_s": 5.34, "states_per_eV_and_atom": 0.624}, "LAK": {"rho_lambda_1e-16_ohm_m2": {"along a": 13.8, "along c": 6.74, "mean": 10.2}, "ballistic_conductance_1e15_S_m2": {"(0001)": 0.903, "(10-10)": 0.58, "(11-20)": 0.591, "(10-11)": 0.83, "mean over all planes": 0.733}, "area_of_both_spins_per_A2": 29.9, "mean_speed_1e5_m_s": 5.43, "states_per_eV_and_atom": 0.62}, "TASK": {"rho_lambda_1e-16_ohm_m2": {"along a": 13.7, "along c": 6.46, "mean": 9.98}, "ballistic_conductance_1e15_S_m2": {"(0001)": 0.933, "(10-10)": 0.584, "(11-20)": 0.601, "(10-11)": 0.855, "mean over all planes": 0.752}, "area_of_both_spins_per_A2": 30.6, "mean_speed_1e5_m_s": 5.97, "states_per_eV_and_atom": 0.578}, "HSE06": {"rho_lambda_1e-16_ohm_m2": {"along a": 14.2, "along c": 6.45, "mean": 10.1}, "ballistic_conductance_1e15_S_m2": {"(0001)": 0.929, "(10-10)": 0.573, "(11-20)": 0.581, "(10-11)": 0.848, "mean over all planes": 0.74}, "area_of_both_spins_per_A2": 30.2, "mean_speed_1e5_m_s": 6.23, "states_per_eV_and_atom": 0.557}}, "mean_rho_lambda": {"range_across_methods_as_percent_of_their_mean": 4.6, "over_copper's_in_the_same_functional": {"r²SCAN": 1.53, "PBEsol": 1.56, "RPBE": 1.51, "r²SCAN with spin–orbit coupling": 1.57, "LAK": 1.55, "TASK": 1.52, "HSE06": 1.54}}, "sheets_in_r²SCAN_at_0_K_with_at_least_1_percent_of_the_area": [{"copies": 1, "form": "open", "percent_of_the_area": 42.0, "mean_speed_1e5_m_s": 5.6}, {"copies": 1, "form": "open", "percent_of_the_area": 35.0, "mean_speed_1e5_m_s": 5.75}, {"copies": 1, "form": "closed, around electrons", "percent_of_the_area": 5.8, "mean_speed_1e5_m_s": 2.77}, {"copies": 1, "form": "closed, around electrons", "percent_of_the_area": 4.1, "mean_speed_1e5_m_s": 3.7}, {"copies": 12, "form": "closed, around electrons", "percent_of_the_area": 9.8, "mean_speed_1e5_m_s": 5.45}, {"copies": 6, "form": "closed, around holes", "percent_of_the_area": 3.5, "mean_speed_1e5_m_s": 5.72}], "percent_of_the_projected_states_within_0.1_eV_of_the_Fermi_level_in_r²SCAN": {"La s": 3, "La p": 1, "La d": 34, "La f": 2, "Cu s": 21, "Cu p": 13, "Cu d": 25}, "notes_on_the_results": {"doubts": ["In r²SCAN, PBEsol and r²SCAN with spin–orbit coupling the program warned that its phonons hadn't converged with their meshes.", "In HSE06 the program warned of a possible lower state, with a gap or unpaired spins, though true metals can get that warning too. A search of the primitive cell found none."]}, "run_times": ["r²SCAN relaxation of the crystal, with a search for lower electronic states, in the DFT code (6 atoms): 60 s on 32 vCPUs (Intel Xeon).", "PBEsol relaxation of the crystal, with a search for lower electronic states, in the DFT code (6 atoms): 58 s on 32 vCPUs (AMD EPYC 9755).", "RPBE relaxation of the crystal, with a search for lower electronic states, in the DFT code (6 atoms): 54 s on 32 vCPUs (AMD EPYC 9755).", "r²SCAN Fermi surface, in the DFT code (6 atoms): 25 s on 16 vCPUs (AMD EPYC 9755).", "PBEsol Fermi surface, in the DFT code (6 atoms): 13 s on 16 vCPUs (Intel Xeon 6975P-C).", "RPBE Fermi surface, in the DFT code (6 atoms): 12 s on 16 vCPUs (Intel Xeon 6975P-C).", "r²SCAN with spin–orbit coupling Fermi surface, in the DFT code (6 atoms): 45 s on 16 vCPUs (AMD EPYC 9755).", "LAK Fermi surface, in the DFT code (6 atoms): 28 s on 16 vCPUs (Intel Xeon Platinum 8488C).", "TASK Fermi surface, in the DFT code (6 atoms): 19 s on 16 vCPUs (Intel Xeon 6975P-C).", "HSE06 Fermi surface, in the DFT code (6 atoms): 35 s on 16 vCPUs (Intel Xeon 6975P-C).", "HSE06 Fermi surface after a search for lower electronic states, in the DFT code (6 atoms): 292 s on 16 vCPUs (Intel Xeon 6975P-C)."]}